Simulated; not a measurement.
{"reaction": "Hf(CH3O)(MeCp)2(CH3) + Si(NH2)4 → Hf(CH3O)(MeCp)(CH3)(NH2) + Si(NH2)3(cyclo[C(CH3)CHCHCHCH])", "site": "Si(NH2)4 stands for an amino group. The surface is silicon nitride.", "what": "Exchange. It breaks Hf–C and Si–N, and makes Hf–N and Si–C.", "abbreviations": {"MeCp": "methylcyclopentadienyl, C6H7"}, "about": "In area-selective deposition, unwanted growth often starts at a few sites or flaws of the surface that should stay bare. This is one first reaction at such a site, of a precursor, a fragment of one, an inhibitor, a co-reactant or a by-product. The second reactant is a small molecule that stands for one site of a surface, and its other groups only cap the bonds that would go on into the solid. It's free in the gas, so it lacks the solid's stiffness, crowding and neighbouring sites, and a cap that bends round and binds can set a value or a trend. Each molecule is taken as a monomer, though some dimerise, as many of Al's do. The entropies and rates are those of two free molecules, so they don't give a chance of sticking to a surface. The reaction was listed by rule, so the same pair may react faster in another way, and its molecules may never have been made. A complex may be held by a cap, and needn't be the lowest. Formulas show which atoms were joined at the start, and no multiple bonds.", "method": {"program": "PySCF 2.15.1, in Gaussian basis sets with density fitting. Elements beyond Kr have scalar-relativistic core potentials, and lighter ones no relativity.", "search": "The learned potential OrbMol-v2 searched each molecule's shapes, conformers and spins. It sought the path from random guesses with the bonds half made, and by drawing the free molecules together, and followed each saddle down on both sides. Isomers of one complex are taken to interconvert freely.", "structures": "The lowest few forms of each molecule and the lowest path's saddles were relaxed in ωB97X-D3(BJ), in def2-TZVP with def2-SVP on C and H. So were that path's intermediates, and the reactants' complex and the deepest one where the potential binds them by over 34 kJ/mol, in one whole spin. That functional also gave the harmonic vibrations (by finite differences), the dipoles, the Mayer bond orders and the Hirshfeld charges, whose free atoms are spherical, spin-restricted Hartree–Fock ones.", "energies": "Single points on those structures in def2-TZVPD, with no counterpoise correction. ωB97M-V is the main method, and each molecule has the spin that is lowest in it. Open shells are unrestricted, and so is a singlet saddle, pair's complex or molecule with a partly filled d shell, where ωB97X-D3(BJ) finds that lower. Those states were tested for stability only in that functional, from which the others start. The d⁰ molecules of Cr, Ru and Os were tested too, unless a doubt says otherwise, but are taken as open shells only where all four functionals prefer that by 8 kJ/mol or more, since exact exchange favours it. Other singlet molecules are restricted and untested. r²SCAN has no exact exchange, and usually puts barriers too low. Spin–orbit coupling is left out, but for the levels of free O, OH and halogen atoms, which are from separate first-order PBE0 runs in our DFT code.", "thermal_terms": "Ideal gases at 1 bar, of rigid rotors with unscaled harmonic vibrations, each in one conformer. The entropy of modes under about 100 cm⁻¹ is damped by Grimme's formula. All the methods share these terms.", "rates": "Transition-state theory from the free reactants over each saddle, with Eckart's tunnelling. That is in series with their meeting, as hard spheres 5 Å across, and with the products' parting, by detailed balance with such a meeting (or for a single product, with its falling apart at kT/h). They're forward rates, in the limit of high pressure, with any complex in a steady state. An error of 10 kJ/mol changes one eightfold at 300 °C. The shared entropies' error can be tenfold too, and isn't in the spread."}, "known_errors": ["Against measurements on small molecules, ωB97M-V missed three of our five marks. Its reaction enthalpies are off by 7 kJ/mol on average (8%) in 27 cases with no transition metal, which passed, and by 20 (24%) in 14 with one, which missed. Its 16 rates of abstraction are off threefold on average, which passed. Its 12 other rates are off twentyfold, and their changes between like cases by 106%, which missed. The worst are its only two of transition metals: Ti(NMe2)4 with NH3 is ten million times too slow, for no known reason, and Fe(CO)4 with H2, which changes spin, 20,000 times too fast. Its 20 activation energies are off by 7 kJ/mol (42%), which missed. In that order CCSD(T), which lacks that Ti case, is off by 6%, 16%, elevenfold, eightfold and 21%. Four more cases have no calculated rate. Nearly all the rates are of silanes and germanes, and none is of Mo, W, Ru, Rh or Ir, nor of an exchange between centres, a silylation, an addition to an oxo or a transfer of O.", "In 47 random cases with a rate, most of them small, a separate search from other random starts gave one over ten times higher in 1 (2%), by 300,000 times, and over ten times lower in 2.", "DFT refines only the potential's lowest saddle for a stage, unless that fails. ", "No site's model was checked against a measurement on a surface. So a small difference between two sites may be chance."], "molecules": {"Hf(CH3O)(MeCp)2(CH3)": {"spin": "singlet", "reacting_bonds": ["Hf–C 2.50 Å, order 0.37; summed over that group's 5 donor atoms, 1.63"], "charges_e": ["Hf +0.56"], "dipole_D": 1.67, "symmetry_number": 1}, "Si(NH2)4": {"spin": "singlet", "reacting_bonds": ["Si–N 1.72 Å, order 1.18"], "charges_e": ["Si +0.46"], "dipole_D": 0.01, "symmetry_number": 4}, "Hf(CH3O)(MeCp)(CH3)(NH2)": {"spin": "singlet", "reacting_bonds": ["Hf–N 2.05 Å, order 1.11"], "charges_e": ["Hf +0.65"], "dipole_D": 1.83, "symmetry_number": 1}, "Si(NH2)3(cyclo[C(CH3)CHCHCHCH])": {"spin": "singlet", "reacting_bonds": ["Si–C 1.92 Å, order 0.86"], "charges_e": ["Si +0.45"], "dipole_D": 1.09, "symmetry_number": 1}}, "reaction_enthalpy_at_298_K_kJ_mol": {"ωB97M-V": 138.1, "PW6B95-D3(BJ)": 149.4, "PBE0-D3(BJ)": 130.9, "r²SCAN-D4": 129.8, "range": "19.6 kJ/mol, 14% of their mean size", "signs": "agree"}, "of_which_zero_point_kJ_mol": -11.3, "reaction_entropy_at_298_K_J_mol_K": 61.1, "ωB97M-V_reaction_free_energy_at_1_bar_kJ_mol": {"100 °C": 115.9, "200 °C": 110.5, "300 °C": 105.1, "400 °C": 99.8}, "paths": [{"whole_spin": "singlet", "tries": 248, "path": "The lowest found. A lower one may exist.", "stages": [{"imaginary_mode_cm-1": "20i", "enthalpy_over_the_free_reactants_at_298_K_kJ_mol": {"ωB97M-V": 119.8, "PW6B95-D3(BJ)": 114.0, "PBE0-D3(BJ)": 111.9, "r²SCAN-D4": 115.4, "range": "7.9 kJ/mol, 7% of their mean size", "signs": "agree"}, "of_which_zero_point_kJ_mol": 11.0, "entropy_at_298_K_J_mol_K": -213.6, "parting": ["Hf–C 3.09 Å, order 0.12; summed over that group's 5 donor atoms, 0.21", "Si–N 1.80 Å, order 0.94"], "forming": ["Hf–N 2.32 Å, order 0.55", "Si–C 2.20 Å, order 0.62"], "other_bonds_between_the_two": ["Hf–N 2.41 Å, order 0.47"], "charge_on_the_first_reactants_atoms_e": -0.05, "structure_Å": "Hf 0.00 0.00 0.00; C 0.97 -1.54 1.37; H 1.76 -2.10 0.84; H 0.25 -2.29 1.75; H 1.44 -1.08 2.25; C 1.70 -1.93 -2.33; H 2.28 -2.25 -1.46; H 1.69 -2.76 -3.06; H 2.22 -1.08 -2.79; C 0.30 -1.55 -1.95; C -0.54 -2.24 -1.03; H -0.27 -3.13 -0.48; C -1.78 -1.55 -0.95; H -2.63 -1.85 -0.33; C -1.71 -0.44 -1.82; H -2.51 0.28 -2.00; C -0.44 -0.44 -2.43; H -0.06 0.31 -3.13; C -0.75 4.31 2.25; H -0.95 4.56 1.19; H -1.60 4.71 2.83; H 0.14 4.89 2.56; C -0.53 2.81 2.47; C -0.58 2.28 3.84; H -1.38 2.49 4.55; C 0.48 1.43 4.05; H 0.65 0.83 4.95; C 1.32 1.45 2.88; H 2.25 0.91 2.75; C 0.74 2.28 1.95; H 1.21 2.59 1.01; C 2.89 1.26 -1.00; H 2.89 1.51 -2.08; H 3.20 2.16 -0.44; H 3.66 0.49 -0.83; O 1.65 0.81 -0.59; N -1.24 2.07 -0.08; H -1.84 2.15 -0.89; H -0.59 2.85 -0.08; Si -2.18 1.75 1.46; N -3.26 2.73 2.37; H -3.00 3.36 3.10; H -4.24 2.49 2.39; N -3.57 0.97 0.63; H -3.43 0.24 -0.05; H -4.33 1.56 0.33; N -1.43 0.16 1.83; H -2.12 -0.57 1.93; H -0.83 0.15 2.65"}], "lowest_complexes_found": [{"what": "the products' complex", "enthalpy_over_the_free_reactants_at_298_K_kJ_mol": {"signs": "agree"}, "entropy_at_298_K_J_mol_K": -208.5, "parting": ["Hf–C 4.33 Å, order 0.00", "Si–N 1.96 Å, order 0.79"], "forming": ["Hf–N 2.31 Å, order 0.55", "Si–C 2.03 Å, order 0.78"], "other_bonds_between_the_two": ["Hf–N 2.40 Å, order 0.48", "Hf–N 2.41 Å, order 0.40"], "charge_on_the_first_reactants_atoms_e": -0.18}]}], "rates": {"°C": [100, 200, 300, 400], "log10_rate_constant_cm3_per_molecule_and_s": {"ωB97M-V": [-34.4, -30.8, -28.4, -26.7], "PW6B95-D3(BJ)": [-33.6, -30.2, -27.9, -26.3], "PBE0-D3(BJ)": [-33.3, -29.9, -27.7, -26.1], "r²SCAN-D4": [-33.8, -30.3, -28.0, -26.4], "range": [1.1, 0.9, 0.7, 0.6]}, "ωB97M-V_log10_chance_per_collision": [-24.8, -21.2, -18.9, -17.2], "ωB97M-V_limited_at_300_°C_by": "a saddle", "ωB97M-V_tunnelling_factor_at_the_highest_saddle": [1.0, 1.0, 1.0, 1.0]}, "doubts": ["Some of these results are doubtful; see the notes after them."], "notes_on_the_results": {"doubts": ["The highest saddle is also held by another of the model's groups (Hf–N 2.41 Å, order 0.47). Unless that is a neighbouring group of the site itself, a surface may not offer it, so the saddle may lie too low."]}, "run_times": ["search over shapes, conformers and spins, with the learned potential OrbMol-v2, 2 runs (26 to 36 atoms): 112 to 297 s each on 16 vCPUs (AMD EPYC, Intel Xeon).", "ωB97X-D3(BJ) relaxations and vibrations, and single points in four functionals, in PySCF (36 atoms): 8,254 s on 16 vCPUs (AMD EPYC).", "search over shapes, conformers and spins, with the learned potential OrbMol-v2, 2 runs (13 to 23 atoms): 44 to 88 s each on 4 vCPUs (AMD EPYC).", "ωB97X-D3(BJ) relaxations and vibrations, and single points in four functionals, in PySCF, 3 runs (13 to 26 atoms): 249 to 3,899 s each on 8 vCPUs (AMD EPYC, Intel Xeon).", "search for a reaction's path, with the learned potential OrbMol-v2 (49 atoms): 4,722 s on 16 vCPUs (Intel Xeon).", "ωB97X-D3(BJ) saddle search and vibrations, and single points in four functionals, in PySCF (49 atoms): 37,997 s on 32 vCPUs (AMD EPYC).", "ωB97X-D3(BJ) relaxation of a complex, its vibrations, and single points in four functionals, in PySCF (49 atoms): 17,505 s on 32 vCPUs (AMD EPYC).", "search for a reaction's path, with the learned potential OrbMol-v2 (49 atoms): 5,602 s on 32 vCPUs (AMD EPYC)."]}